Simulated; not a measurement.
{"series": "Slip in zinc-blende CdS", "what_changes": "the fault or slip", "about": "These values are gathered from the members' own records, and the series may have further members that aren't given here. A pair of members is compared in the methods that have both. The methods disagree on it if two put it in opposite orders, each by more than any stated margin, and it's otherwise too close to tell if one is within that margin. Signs are counted likewise. A percentage is null where the mean size is within the margin. Agreement between methods doesn't show that they're right.", "quantities": [{"quantity": "the highest energy on the straight path, in mJ/m²", "methods_and_checks": ["r²SCAN relaxed a member in the DFT code, with plane waves and PAW, and any other functional is a single point on that structure, scaled to its own volume but for HSE06 and TASK. The energy of slip hasn't been checked against measurements."], "members": [{"member": "slip by 1/2[1 -1 0] on (1 1 0)", "r2SCAN": 658.0, "HSE06": 722.0, "PBEsol": 644.0, "LDA": 668.0}, {"member": "slip by 1/2[1 -1 0] on (1 1 1), in the glide set", "r2SCAN": 2148.0, "HSE06": 2150.0, "PBEsol": 2137.0, "LDA": 2311.0}, {"member": "slip by 1/2[1 -1 0] on (1 1 1), in the shuffle set", "r2SCAN": 545.0, "HSE06": 597.0, "PBEsol": 534.0, "LDA": 552.0}, {"member": "slip by 1/2[1 1 0] on (0 0 1)", "r2SCAN": 1232.0, "HSE06": 1315.0, "PBEsol": 1193.0, "LDA": 1245.0}, {"member": "slip by 1/6[1 1 -2] on (1 1 1), in the glide set", "r2SCAN": 613.0, "HSE06": 591.0, "PBEsol": 631.0, "LDA": 702.0}, {"member": "slip by 1/6[1 1 -2] on (1 1 1), in the glide set, beside an intrinsic fault, as in twinning", "r2SCAN": 608.0, "HSE06": 587.0, "PBEsol": 629.0, "LDA": 701.0}], "agreement": {"margin": 5.0, "all methods": {"on_each_member's_sign": {"agree": 6, "disagree": 0}, "on_each_pair's_order": {"agree": 10, "disagree": 4, "too_close_to_tell": 1}}, "HSE06 against r2SCAN": {"on_each_member's_sign": {"agree": 6, "disagree": 0}, "on_each_pair's_order": {"agree": 12, "disagree": 2, "too_close_to_tell": 1}, "mean_difference": 26.3, "mean_absolute_difference_as_percent_of_the_mean_size": 4.2, "mean_absolute_difference_in_changes_between_members_as_percent_of_their_mean_size": 8.4}, "PBEsol against r2SCAN": {"on_each_member's_sign": {"agree": 6, "disagree": 0}, "on_each_pair's_order": {"agree": 14, "disagree": 0, "too_close_to_tell": 1}, "mean_difference": -6.0, "mean_absolute_difference_as_percent_of_the_mean_size": 2.0, "mean_absolute_difference_in_changes_between_members_as_percent_of_their_mean_size": 4.0}, "LDA against r2SCAN": {"on_each_member's_sign": {"agree": 6, "disagree": 0}, "on_each_pair's_order": {"agree": 12, "disagree": 2, "too_close_to_tell": 1}, "mean_difference": 62.5, "mean_absolute_difference_as_percent_of_the_mean_size": 6.5, "mean_absolute_difference_in_changes_between_members_as_percent_of_their_mean_size": 11.1}}}, {"quantity": "the highest energy on the path that relaxes sideways, in mJ/m²", "methods_and_checks": ["r²SCAN relaxed a member in the DFT code, with plane waves and PAW, and any other functional is a single point on that structure, scaled to its own volume but for HSE06 and TASK. The energy of slip hasn't been checked against measurements."], "members": [{"member": "slip by 1/2[1 -1 0] on (1 1 0)", "r2SCAN": 641.0, "HSE06": 714.0, "PBEsol": 620.0, "LDA": 635.0}, {"member": "slip by 1/2[1 -1 0] on (1 1 1), in the glide set", "r2SCAN": 613.0, "HSE06": 591.0, "PBEsol": 631.0, "LDA": 702.0}, {"member": "slip by 1/2[1 1 0] on (0 0 1)", "r2SCAN": 1167.0, "HSE06": 1228.0, "PBEsol": 1144.0, "LDA": 1210.0}], "agreement": {"margin": 5.0, "all methods": {"on_each_member's_sign": {"agree": 3, "disagree": 0}, "on_each_pair's_order": {"agree": 2, "disagree": 1}}, "HSE06 against r2SCAN": {"on_each_member's_sign": {"agree": 3, "disagree": 0}, "on_each_pair's_order": {"agree": 3, "disagree": 0}, "mean_difference": 37.3, "mean_absolute_difference_as_percent_of_the_mean_size": 6.4, "mean_absolute_difference_in_changes_between_members_as_percent_of_their_mean_size": 17.1}, "PBEsol against r2SCAN": {"on_each_member's_sign": {"agree": 3, "disagree": 0}, "on_each_pair's_order": {"agree": 2, "disagree": 1}, "mean_difference": -8.67, "mean_absolute_difference_as_percent_of_the_mean_size": 2.6, "mean_absolute_difference_in_changes_between_members_as_percent_of_their_mean_size": 7.4}, "LDA against r2SCAN": {"on_each_member's_sign": {"agree": 3, "disagree": 0}, "on_each_pair's_order": {"agree": 2, "disagree": 1}, "mean_difference": 42.0, "mean_absolute_difference_as_percent_of_the_mean_size": 5.7, "mean_absolute_difference_in_changes_between_members_as_percent_of_their_mean_size": 17.1}}}]}